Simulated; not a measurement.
{"formula": "Ni2CoTe4", "space_group": "Imma", "property": "orbital make-up of the electronic states", "method": {"name": "r²SCAN, with Löwdin's projections of the states", "program": "our DFT code", "known_error": "In our tests on 61 crystals, our DFT code and VASP agreed within 0.05 eV on a centre and 1 point on a share nine times in ten, but another choice of orbitals often changes a share by 10 to 60% of itself, and typically moves a centre by 0.1 eV, or by 0.3 for an early metal's d and 0.7 for a metal's p."}, "notes": ["Our DFT code projects the states on free atoms' orbitals, made orthogonal by Löwdin's method, and our own script averages over energy, so counts and shares are approximate.", "A shell's centre is the mean energy of the middle 80% of its filled states, over all its element's atoms, and its marks are the means around their 10% and 90% points. Its count includes its share of the bonds, so a formally empty shell has one too.", "Energies are from the Fermi level, and states are counted down to −12 eV, or −17 for Te 5s and Te 5p. A shell may have gaps between its marks, so its centre is a mean and needn't be a level. Weight in a distant band can pull a mark far out, and the centre too.", "Densities of states are of both spins, and are converged to about 5%, except beside narrow peaks and in dips. Those at the Fermi level are averaged over about 0.1 eV, so beside a steep edge they take in its tail.", "The rest of the states lies in shells that aren't named, such as most elements' outer s, or in no orbital, as between the atoms. Most metals' empty p shells aren't projected on, so their neighbours' counts and shares take in part of that weight.", "These states are calculated without spin–orbit coupling, which would split Te 5p."], "caution": "The crystal's structure or ground state is in some doubt; see the notes after the results.", "structure": {"cell": {"a": 7.462, "b": 7.541, "c": 10.59}, "sites": [["Ni", "4a", 0, 0, 0], ["Ni", "4e", 0, 0.25, 0.6259], ["Co", "4c", 0.25, 0.25, 0.25], ["Te", "8h", 0, 0.0208, 0.2435], ["Te", "8i", 0.2342, 0.25, 0.0105]], "relaxed_in": "r²SCAN", "starting_structure": "a guess, made by putting other elements into another crystal's structure, and relaxing or resizing it with learned potentials"}, "values": {"filled_shells": {"Ni 3d": {"electrons_per_atom": 8.9, "centre_eV": -2.21, "lower_mark_eV": -3.8, "upper_mark_eV": -1.1}, "Co 3d": {"electrons_per_atom": 8.0, "centre_eV": -1.9, "lower_mark_eV": -3.8, "upper_mark_eV": -0.9}, "Te 5s": {"electrons_per_atom": 1.8, "centre_eV": -11.98, "lower_mark_eV": -13.3, "upper_mark_eV": -8.5}, "Te 5p": {"electrons_per_atom": 4.3, "centre_eV": -3.83, "lower_mark_eV": -6.0, "upper_mark_eV": -1.2}}, "states_at_the_fermi_level_per_eV_per_atom": 0.4, "mean_states_per_eV_per_atom_in_ranges_from_the_fermi_level": {"−1.5 to 0 eV": 0.91, "−0.3 to 0 eV": 0.42, "0 to 0.3 eV": 0.48, "0 to 1.5 eV": 0.61}, "shares_at_the_fermi_level_percent": {"Te 5p": 49, "Ni 3d": 30, "Co 3d": 13, "Te 5s": 2, "the rest": 6}, "states_at_the_fermi_level_per_eV_per_atom_of_its_element": {"Ni 3d": 0.43, "Co 3d": 0.37, "Te 5s": 0.015, "Te 5p": 0.34}}, "ground_state": {"method": "r²SCAN", "program": "our DFT code", "energy_above_hull_meV_per_atom": 0, "magnetic_order": "none"}, "notes_on_the_results": {"notes": ["Within 1.5 eV of the Fermi level the density of states, per eV and atom and averaged over about 0.1 eV, is highest (2.09) at the lower end of that range. Within 1.5 eV of the Fermi level it is lowest (0.26) at −0.45 eV.", "The remaining notes are on the crystal's structure and ground state.", "Learned potentials relaxed some other structures of this formula and put them higher, and DFT didn't calculate them, so one may still be lower."]}, "run_times": {"this_property": ["Our DFT code, r²SCAN single point with density of states (14 atoms, 6×6×6 k-mesh, 11×11×11 k-mesh for the density of states): 50 s on 16 vCPUs (AMD EPYC)."]}}